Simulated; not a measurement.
{"formula": "BaPtAl4Ge2", "space_group": "R-3m", "property": "plasma frequency and Fermi velocity", "method": {"name": "r²SCAN", "program": "The DFT code and BoltzTraP2 26.3.1", "known_error": "In our tests on 28 metals, its plasma frequencies missed the measured ones by 13% in the median and were mostly too high, most of all in the magnets Fe and FeSn, at 1.7 and 2.6 times the measured."}, "notes": ["BoltzTraP2 interpolated the bands from 130 irreducible k-points. The sums over the Fermi surface are at 300 K, without spin–orbit coupling. The plasma frequency is Drude's, unscreened. All electrons are taken to have one mean free path λ, which isn't calculated. Correlations that make electrons heavier are left out."], "values": {"plasma_frequency_eV": 3.69, "rms_fermi_velocity_1e5_m_per_s": 5.72, "resistivity_times_mean_free_path_1e-16_ohm_m2": 21.9, "lowest_plasma_frequency_eV": 3.2, "highest_plasma_frequency_eV": 3.91, "resistivity_times_mean_free_path_along_best_axis_1e-16_ohm_m2": 19.5, "resistivity_times_mean_free_path_along_worst_axis_1e-16_ohm_m2": 28.8}, "structure": {"cell": {"a": 4.215, "c": 33.965}, "sites": [["Ba", "3a", 0, 0, 0], ["Pt", "3b", 0, 0, 0.5], ["Al", "6c", 0, 0, 0.1908], ["Al", "6c", 0, 0, 0.4249], ["Ge", "6c", 0, 0, 0.2668]], "relaxed_in": "r²SCAN", "starting_structure": "a guess, made by putting other elements into another crystal's structure, and relaxing or resizing it with learned potentials"}, "ground_state": {"method": "r²SCAN", "program": "dft", "energy_above_hull_meV_per_atom": 1, "magnetic_order": "none"}, "notes_on_the_results": {"notes": ["The plasma frequency is 3.91 eV in the ab plane and 3.20 along c, with a root mean square of 3.69. On their own k-mesh, these sums have 0.35 states per eV and atom at the Fermi level.", "The resistivity times λ is 19.5 × 10⁻¹⁶ Ω m² in the ab plane and 28.8 along c, with a harmonic mean of 21.9."]}, "run_times": {"this_property": ["r²SCAN single point with band energies (8 atoms, 338 k-points, bands at 60 k-points): 14 s on 4 vCPUs (AMD EPYC).", "r²SCAN single point with band energies, 2 runs (8 atoms, 338 k-points): 7 s (bands at 130 k-points) and 11 s (bands at 320 k-points) on 16 vCPUs (AMD EPYC).", "BoltzTraP2, band interpolation and Boltzmann transport, 2 runs (8 atoms, 7 bands): 9 s (60 irreducible k-points) and 10 s (130 irreducible k-points) on 4 vCPUs (AMD EPYC).", "Together these used 7.0 vCPU-minutes."]}}